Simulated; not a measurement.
{"property": "segregation of a dopant, solute or vacancy to a planar fault", "host": "MoSi2", "host_structure": "C11b", "fault": "stacking fault on (1 1 0), with a shift of 1/4[1 -1 1]", "guest": "Sb on a site of Si", "series": ["Guests on sites of Si at the stacking fault on (1 1 0), with a shift of 1/4[1 -1 1] in C11b MoSi2"], "definition": "A segregation energy is that of the cell with the guest at a site, less that with it at the reference, 12.4 Å from the fault's middle. A negative one means that the fault binds the guest.", "method": "r²SCAN, with plane waves and PAW, in a fixed periodic cell of 132 sites, in which the faults lie 25 Å apart and the guest 9.0 Å from its images. The learned potential PET-MAD, which knows no charge, relaxed 15 starts, with the guest or its neighbours pushed off each site. r²SCAN relaxed every atom, from each ideal site, keeping each start's symmetry. The plane waves faded out smoothly about a cutoff of 450 eV, with Gaussian smearing of 0.2 eV, and energies are taken to zero width. It was relaxed on 3×3×1 k-points, and its energy is on 8×8×2. The DFT code's search for lower electronic states ran on each final structure, on the coarser mesh, and included magnetic ones. PBEsol and RPBE repeated the main sites as single points on r²SCAN's structures, at 300 and 300 eV. The structures were scaled by 0.998 for PBEsol and 1.010 for RPBE, which brings the pure host to that functional's own volume. There is no spin–orbit coupling, and no vibration or temperature. Neighbours are listed out to 3.14 Å, or to 1.22 times the nearest one's distance if that is more.", "known_errors": "These segregation energies haven't been checked against measurements. Wider or longer cells, or denser k-meshes, moved the energies of ten substitutional solutes in nonmagnetic elemental metals by 0.005 eV (5%) on average, and at most by 0.02. Larger cells weren't tried in compounds. A search with three times the starts and no symmetry changed one of 13 cases drawn at random, none of them an interstitial, by over 0.01 eV. That was Ni in TiN, by 0.06, which can leave its site in several directions. A metal's expansion is an estimate, corrected by the finer mesh's stress and a guessed stiffness, and can differ by 0.05 Å from its relaxed structure's.", "segregation_energy_on_the_site_nearest_the_fault's_middle_eV": {"r2SCAN": 0.345, "PBEsol": 0.318, "RPBE": 0.315}, "agreement": "The methods agree on the sign. They span 0.03, or 9% of their mean size.", "lowest_site_near_the_fault": {"height_ang": -5.62, "segregation_energy_eV": {"r2SCAN": 0.039, "PBEsol": 0.037, "RPBE": 0.033}}, "sites": [{"height_ang": -1.11, "segregation_energy_eV": {"r2SCAN": 0.345, "PBEsol": 0.318, "RPBE": 0.315}, "r2SCAN": {"without_the_guest": {"neighbours_ang": "1 Si at 2.566, 1 Mo at 2.573, 1 Si at 2.577, 2 Mo at 2.596, 1 Si at 2.603, 1 Mo at 2.606, 2 Si at 2.627, 1 Mo at 2.630", "bader_charge_e": -0.08}, "neighbours_ang": "3 Mo at 2.643, 1 Mo at 2.659, 1 Si at 2.677, 1 Mo at 2.686, 1 Si at 2.705, 1 Si at 2.710, 1 Si at 2.718, 1 Si at 2.723, 1 Si at 3.187, 2 Si at 3.199", "move_off_the_site_ang": 0.02, "bader_charge_e": -0.05, "segregation_on_the_coarser_mesh_eV": 0.33}}, {"height_ang": -3.36, "segregation_energy_eV": {"r2SCAN": 0.127, "PBEsol": 0.118, "RPBE": 0.112}, "r2SCAN": {"without_the_guest": {"neighbours_ang": "1 Si at 2.572, 2 Mo at 2.595, 1 Mo at 2.601, 1 Si at 2.603, 1 Mo at 2.607, 1 Mo at 2.623, 1 Si at 2.624, 1 Si at 2.629, 1 Si at 2.635", "bader_charge_e": -0.08}, "neighbours_ang": "1 Mo at 2.641, 3 Mo at 2.668, 1 Mo at 2.671, 1 Si at 2.689, 1 Si at 2.705, 1 Si at 2.711, 2 Si at 2.724, 1 Si at 3.210", "move_off_the_site_ang": 0.04, "bader_charge_e": -0.05, "segregation_on_the_coarser_mesh_eV": 0.117}}, {"height_ang": -5.62, "segregation_energy_eV": {"r2SCAN": 0.039, "PBEsol": 0.037, "RPBE": 0.033}, "r2SCAN": {"without_the_guest": {"neighbours_ang": "1 Si at 2.570, 3 Mo at 2.602, 1 Mo at 2.612, 1 Mo at 2.624, 4 Si at 2.630", "bader_charge_e": -0.07}, "neighbours_ang": "1 Mo at 2.643, 2 Mo at 2.665, 1 Mo at 2.671, 1 Mo at 2.684, 1 Si at 2.684, 2 Si at 2.712, 2 Si at 2.723", "move_off_the_site_ang": 0.04, "bader_charge_e": -0.03, "segregation_on_the_coarser_mesh_eV": 0.034}}, {"height_ang": -10.15, "segregation_energy_eV": {"r2SCAN": 0.004}, "r2SCAN": {"without_the_guest": {"neighbours_ang": "1 Si at 2.575, 4 Mo at 2.605, 1 Mo at 2.622, 4 Si at 2.628", "bader_charge_e": -0.08}, "neighbours_ang": "1 Mo at 2.641, 2 Mo at 2.666, 2 Mo at 2.676, 1 Si at 2.688, 2 Si at 2.710, 2 Si at 2.724", "move_off_the_site_ang": 0.04, "bader_charge_e": -0.04, "segregation_on_the_coarser_mesh_eV": 0.002}}, {"height_ang": -12.41, "role": "the reference", "stands_at_eV": 0.0, "r2SCAN": {"without_the_guest": {"neighbours_ang": "1 Si at 2.575, 4 Mo at 2.605, 1 Mo at 2.622, 4 Si at 2.628", "bader_charge_e": -0.08}, "neighbours_ang": "1 Mo at 2.641, 2 Mo at 2.666, 2 Mo at 2.676, 1 Si at 2.688, 2 Si at 2.710, 2 Si at 2.723", "move_off_the_site_ang": 0.04, "bader_charge_e": -0.04}}], "relaxation_volume_at_the_reference_from_the_cell's_pressure_r2SCAN_ang3": 9.5, "clean_fault_r2SCAN": {"energy_mJ_per_m2": 323, "expansion_along_the_normal_ang": -0.08, "volume_for_each_site_ang3": 13.32}, "perfect_crystal_r2SCAN": {"space_group": "I4/mmm (139)", "unstrained_cell_to_which_the_indices_refer": {"a_ang": 3.202, "b_ang": 3.202, "c_ang": 7.818, "alpha": 90.0, "beta": 90.0, "gamma": 90.0}, "bulk_modulus_at_fixed_shape_and_sites_GPa": 222}, "structures_r2SCAN": {"about": "The atoms are those nearest the guest, in Å from it, with z along the fault's normal.", "cell_ang": [[9.035, 0.0, 0.0], [4.496, 7.837, 0.0], [-2.259, 0.0, 24.824]], "at_a_height_of_-1.11_ang": ["Sb 0.000 0.000 0.000", "Mo 2.275 1.344 0.010", "Mo -0.031 1.356 2.268", "Mo -0.014 -2.645 0.008", "Mo -1.184 -0.655 -2.289", "Si 2.316 -1.342 0.004", "Mo -2.326 1.343 0.008", "Si -0.038 -1.347 2.345", "Si 1.149 0.693 -2.355", "Si -2.377 -1.317 -0.010", "Si -0.063 2.722 0.022", "Si 2.262 0.013 2.246", "Si 1.097 -1.966 -2.271", "Si -2.279 0.015 2.246", "Si -1.186 1.977 -2.270", "Mo 2.240 -2.593 2.238", "Mo 3.359 -0.639 -2.251", "Mo -2.277 -2.590 2.226", "Si 2.214 2.642 2.244", "Mo 1.091 3.275 -2.236", "Si -1.135 -3.254 -2.264", "Si -3.410 0.674 -2.268", "Si -2.310 2.642 2.246", "Si 4.498 0.031 0.005", "Si 3.351 1.973 -2.264", "Si 2.235 -3.912 0.006", "Si 2.255 3.917 0.007", "Si -0.048 0.002 -4.547", "Si -3.433 -1.957 -2.279", "Mo 1.106 -0.632 4.483"], "at_the_reference": ["Sb 0.000 0.000 0.000", "Mo 2.285 1.323 0.000", "Mo -0.014 -2.666 0.000", "Mo -2.319 1.315 0.000", "Mo -1.168 -0.676 2.311", "Mo -1.168 -0.676 -2.311", "Si -2.326 -1.347 0.000", "Si -0.022 2.709 0.000", "Si 2.339 -1.367 0.000", "Si 1.158 0.671 2.372", "Si 1.158 0.671 -2.371", "Si -1.176 1.949 2.288", "Si -1.176 1.949 -2.288", "Si 1.106 -1.990 2.288", "Si 1.106 -1.990 -2.288", "Mo 1.100 3.253 -2.271", "Mo 3.369 -0.664 -2.271", "Mo 1.101 3.253 2.272", "Mo 3.370 -0.665 2.272", "Si -1.129 -3.274 -2.281", "Si -3.401 0.650 2.281", "Si -3.401 0.650 -2.281", "Si -1.128 -3.274 2.281", "Si 2.233 3.888 0.000", "Si 4.484 0.002 0.000", "Si 3.362 1.947 2.273", "Si 3.362 1.947 -2.273", "Si -0.037 -0.022 4.560", "Si -0.037 -0.022 -4.560", "Si -3.418 -1.979 2.289"]}, "run_times": ["r²SCAN relaxation of the perfect crystal, in the DFT code (3 atoms): 56 s on 8 vCPUs (AMD EPYC).", "a search of a boundary's structures on the learned potential PET-MAD (33 atoms): 34 s on 16 vCPUs (Intel Xeon).", "r²SCAN relaxation of a fault, with single points of it and of the perfect crystal, in the DFT code (33 atoms): 749 s on 16 vCPUs (AMD EPYC).", "a search of a guest's sites and forms on the learned potential PET-MAD (132 atoms): 37 s on 16 vCPUs (AMD EPYC).", "r²SCAN runs of the wide cell without a guest, in the DFT code, 2 runs (132 atoms): 125 to 306 s each on 16 vCPUs (AMD EPYC).", "r²SCAN relaxation and single point of a guest at one site, in the DFT code, 5 runs (132 atoms): 739 to 2,618 s each on 16 vCPUs (AMD EPYC, Intel Xeon).", "PBEsol search for the perfect crystal's volume, in the DFT code (3 atoms): 12 s on 8 vCPUs (AMD EPYC).", "PBEsol single points on r²SCAN's structures, in the DFT code, 4 runs (132 atoms): 318 to 903 s each on 16 vCPUs (AMD EPYC 9755, Intel Xeon, Intel Xeon Platinum 8488C).", "RPBE search for the perfect crystal's volume, in the DFT code (3 atoms): 15 s on 8 vCPUs (AMD EPYC).", "RPBE single points on r²SCAN's structures, in the DFT code, 4 runs (132 atoms): 263 to 936 s each on 16 vCPUs (AMD EPYC, Intel Xeon)."]}